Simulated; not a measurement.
{"material": "P6/mmm AlB₂(10-11) on Imma BaPbO₃(001)", "family": "metals on semiconductors and insulators", "design": {"substrate": "BaPbO3", "film": "AlB2", "fit": 1}, "method": "One abrupt interface between two stoichiometric slabs in vacuum, at 0 K, with the film strained to the substrate. Indices are on the axes of each space group's standard setting. Each crystal was relaxed beforehand in r²SCAN+rVV10 in VASP. The learned potential PET-MAD ranked its faces and endings, and with D3 chose the arrangement, and but for magnetic metals and some other magnets set the film's thinning and inner displacements and each slab's far face, which DFT holds as they are. r²SCAN+rVV10 in our DFT code (PAW, 480 eV, dipole correction) relaxed up to 6 Å on each side of the interface, and the same atoms of each slab alone, for up to three pairs of endings. The values are those of the pair with the highest work of separation less the cost of its two cuts, which is the potential's less what the bare slabs gain in DFT. Band edges are those of the unstrained bulk crystals in HSE06, plus any spin–orbit shift from r²SCAN in VASP, lined up by the atoms' potentials in each slab's middle, and followed to the interface along any field there.", "check_against_measurements": {"summary": "The barriers were compared with published measurements on 249 pairs, whatever face was measured and with a pair's two barriers related by its measured gap, and were 0.45 eV off for electrons and 0.53 for holes (root mean square), with the largest misses on wide gaps. Their differences between two substrates under one metal beat predicting none, though for electrons only narrowly without the gaps of over 5 eV, but those between two metals on one substrate didn't: they were 0.44 eV off against 0.38, though 70% of those measured at 0.2 eV or more had the right sign. The works were compared with those of 62 pairs, mostly from liquid drops on ceramics or glass and then raised by 28% (the median by which the solid metals' calculated surface energies exceed their liquids' measured surface tensions), and were 0.76 J/m² too high on average, most of all on nitrides, SiC and diamond, and their differences were worse than predicting none (1.04 against 0.54 J/m²). The dipole is unchecked. Where two metals' barriers were calculated to differ by 0.65 eV or more, the measured difference was typically a third of that, so a ranking of metals is the calculation's, and may not hold in real contacts. The 25 electron barriers that were calculated at 0.6 eV or less, with 1.5 eV or more for holes, were 0.5 eV too low on average. About a fifth of the library was added after this comparison: most of its magnets, ordered alloys and semimetals, every crystal of over 24 atoms, and those with Pr, Nd or a noble gas. Eleven electron barriers with those metals, seven of them Cr's, were then 0.77 eV off, or 0.43 without Cr on BN, which was 2.2 eV too low. Three more were stopped unfinished.", "properties": {"electron barrier": {"bar": "missed, with an error in a change of substrate of 0.63 eV, against a bar of 0.40 and 1.31 for predicting no change", "least_change_taken_as_resolved": "0.65 eV"}, "hole barrier": {"bar": "missed, with an error in a change of substrate of 0.80 eV, against a bar of 0.40 and 1.71 for predicting no change", "least_change_taken_as_resolved": "0.8 eV"}}, "failed": {"a barrier's change between two metals on one substrate": "an error of 0.44 eV, against a bar of 0.40 and 0.38 for predicting no change", "work of separation": "an error in a change of 1.04 J/m², against a bar of 0.45 and 0.54 for predicting no change"}}, "known_limit": "Against measurements of liquid metals on crystals with a gap, this method's works of separation did worse than predicting no change. They are those of ideal, clean faces, and can be many times the measured ones, above all on diamond, SiC and nitrides. Our DFT code often warns that a k-mesh, which is shifted off Γ, lacks the crystal's symmetry. For 107 bulk crystals with that warning, the HSE06 gaps were within 0.1 eV of VASP's. Its effect on the slabs is untested.", "warnings": ["Spin–orbit coupling may close or invert BaPbO₃'s gap, which these edges don't allow for, so they may be out by a few tenths of an eV.", "Nothing tests how far the two crystals would react in time, or whether this interface could be grown. Other faces, endings or oxygen contents can give very different values."], "caution": "Some of these results are doubtful; see the notes after them.", "substrate": {"formula": "BaPbO3", "space_group": "Imma", "lattice_lengths_A": [6.028, 8.507, 6.11], "face": "(001)", "cells_in_the_ending": 1, "outer_planes_before_relaxing": "O₂, O at 1.1 Å, Ba₂Pb₂ at 1.5 Å, O at 1.9 Å (the cut goes through a plane of O₄, and leaves it partly filled, with O₂)", "on_the_relaxed_bare_face": "each element's outermost atom lies at a depth of 0.0 Å for O, 1.0 Å for Ba and 1.1 Å for Pb", "hse06_gap_eV": 0.52, "r2scan_rvv10_gap_without_spin_orbit_coupling_eV": 0.3, "spin_orbit_coupling_included": true, "bare_ionisation_energy_eV": 7.03, "bare_electron_affinity_eV": 6.51}, "film": {"formula": "AlB2", "space_group": "P6/mmm", "lattice_lengths_A": [2.988, 2.988, 3.265], "face": "(10-11)", "cells_in_the_ending": 1, "outer_planes_before_relaxing": "B, Al at 0.3 Å, B at 0.7 Å, B at 2.0 Å", "on_the_relaxed_bare_face": "each element's outermost atom lies at a depth of 0.0 Å for B and 0.1 Å for Al", "note": "The lattice lengths are the unstrained crystal's, and the bare levels the strained film's.", "bare_work_function_eV": 4.51}, "fit": "4 cells of AlB₂(10-11) on 1 of BaPbO₃(001), with [1-210] along [100], in 51.3 Å² and 152 atoms; the film is strained by +2.1% and +0.9% in the plane and −1.2% along its normal", "values": {"electron_barrier_eV": -1.41, "hole_barrier_eV": 1.93, "work_of_separation_J_per_m2": 4.72, "shortest_distance_across_A": 1.49, "interface_dipole_eV": -0.59}, "standard_errors": {"electron_barrier_eV": 1.41, "hole_barrier_eV": 1.41, "interface_dipole_eV": 1.41}, "definitions": {"electron_barrier_eV": "The substrate's conduction edge less the Fermi level.", "hole_barrier_eV": "The Fermi level less the substrate's valence edge.", "work_of_separation_J_per_m2": "The energy to part the interface into two relaxed slabs, with the film still strained.", "shortest_distance_across_A": "The shortest distance between an atom of the substrate and one of the film.", "interface_dipole_eV": "How far joining raises the film's levels against the substrate's, from where a common vacuum level puts them.", "standard_errors": "Rough allowances for tied endings, a field in a slab, charge in r²SCAN's bands or a semimetal's gap on the k-mesh. They aren't statistical, and leave out the method's own error."}, "search": ["the learned potential PET-MAD, with D3's dispersion, relaxed 32 placings, and has a work of separation of 4.93 J/m² for this one", "BaPbO₃ ends, before relaxing and in one cell of its face, in O₂, O at 1.1 Å, Ba₂Pb₂ at 1.5 Å, O at 1.9 Å (the cut goes through a plane of O₄, and leaves it partly filled, with O₂)", "AlB₂ ends, before relaxing and in one cell of its face, in B, Al at 0.3 Å, B at 0.7 Å, B at 2.0 Å"], "other_endings": [], "bonding": "shortest distance across 1.49 Å (B–O, the film's atom first); contacts within 1.17 times their covalent radii and 0.7 Å of both atoms' shortest: B–O 5.9 per nm² at 1.49–1.52 Å, Al–O 11.7 per nm² at 1.90–1.92 Å", "structure": {"cell_A": [[6.028, 0.0, 0.0], [0.0, 8.507, 0.0], [0.0, 0.0, 50.4]], "symbols": "O O O Ba Pb Pb Ba O O O O O O Ba Pb Pb Ba O O O O O O Ba Pb Pb Ba O O O O O O Ba Pb Pb Ba O O O O O O Ba Pb Pb Ba O O O O O O Ba Pb Pb Ba O O O O O O Ba Pb Pb Ba O O O O O O Ba Pb Pb Ba O O O B Al B B Al B B Al B B Al B B Al B B Al B B Al B B Al B B Al B B Al B B Al B B Al B B Al B B Al B B Al B B Al B B Al B B Al B B Al B B Al B B Al B B Al B B Al B B Al B", "substrate_atoms": 80, "positions_from_the_learned_potential_A": [[4.83, 4.19, 7.16], [4.83, 0.06, 7.15], [2.59, 6.37, 7.83], [6.02, 2.12, 8.19], [3.12, 8.46, 8.27], [3.12, 4.3, 8.27], [5.96, 6.38, 8.16], [2.73, 2.12, 8.42], [1.39, 8.32, 9.55], [1.39, 4.44, 9.56], [4.35, 4.57, 10.02], [4.35, 8.19, 10.02], [5.97, 2.12, 10.86], [2.93, 6.38, 11.33], [6.02, 4.25, 11.3], [6.02, 0.0, 11.3], [3.01, 2.12, 11.29], [0.15, 6.38, 11.67], [4.52, 3.94, 12.83], [4.52, 0.31, 12.83], [1.51, 0.31, 12.83], [1.51, 3.94, 12.83], [3.01, 6.38, 13.96], [0.0, 2.13, 14.33], [3.01, 0.0, 14.36], [3.01, 4.25, 14.36], [0.0, 6.38, 14.39], [3.01, 2.13, 14.77], [1.51, 8.2, 15.89], [1.51, 4.56, 15.89], [4.52, 4.56, 15.89], [4.52, 8.2, 15.89], [0.0, 2.13, 17.01], [3.01, 6.38, 17.39], [0.0, 4.25, 17.42], [0.0, 0.0, 17.42], [3.01, 2.13, 17.44], [0.0, 6.38, 17.82], [4.52, 3.94, 18.94], [4.52, 0.31, 18.94], [1.51, 0.31, 18.94], [1.51, 3.94, 18.94], [3.01, 6.38, 20.07], [0.0, 2.13, 20.44], [3.01, 0.0, 20.47], [3.01, 4.25, 20.47], [0.0, 6.38, 20.5], [3.01, 2.13, 20.88], [1.51, 8.2, 22.0], [1.51, 4.56, 22.0], [4.52, 4.56, 22.0], [4.52, 8.2, 22.0], [0.0, 2.13, 23.12], [3.01, 6.38, 23.5], [0.0, 4.25, 23.53], [0.0, 0.0, 23.53], [3.01, 2.13, 23.55], [0.0, 6.38, 23.93], [4.52, 3.94, 25.05], [4.52, 0.31, 25.05], [1.51, 0.31, 25.05], [1.51, 3.94, 25.05], [3.2, 6.38, 26.38], [0.01, 2.12, 26.48], [3.01, 0.0, 26.55], [3.01, 4.25, 26.56], [6.02, 6.37, 26.51], [2.93, 2.12, 26.93], [1.49, 8.12, 28.18], [1.49, 4.64, 28.2], [4.4, 4.38, 28.39], [4.39, 8.38, 28.38], [0.28, 2.13, 29.28], [3.02, 6.37, 29.42], [0.04, 4.21, 29.79], [0.04, 0.05, 29.76], [3.06, 2.11, 29.38], [1.46, 6.72, 32.17], [4.46, 6.72, 32.17], [2.95, 2.44, 32.11], [4.46, 5.01, 43.25], [2.95, 3.33, 43.1], [2.95, 5.64, 42.76], [2.96, 6.75, 41.39], [4.46, 4.94, 41.04], [2.96, 3.05, 40.75], [2.95, 4.18, 39.43], [2.95, 6.59, 39.09], [4.46, 4.74, 38.75], [4.46, 5.83, 37.42], [2.95, 3.98, 37.1], [2.95, 6.39, 36.74], [4.46, 3.25, 35.45], [4.46, 5.6, 35.15], [2.96, 3.78, 34.78], [2.96, 4.92, 33.49], [4.5, 3.07, 33.06], [4.46, 5.43, 32.91], [5.97, 0.76, 43.25], [4.45, 7.58, 43.1], [4.46, 1.39, 42.76], [4.46, 2.5, 41.39], [5.97, 0.69, 41.04], [4.46, 7.31, 40.75], [4.46, 8.44, 39.43], [4.46, 2.33, 39.09], [5.97, 0.48, 38.75], [5.97, 1.58, 37.42], [4.45, 8.22, 37.1], [4.46, 2.15, 36.77], [5.97, 7.47, 35.38], [5.96, 1.4, 35.16], [4.46, 8.08, 34.79], [4.47, 0.74, 33.5], [5.97, 7.56, 32.98], [5.96, 1.34, 32.91], [1.44, 5.01, 43.25], [5.96, 3.33, 43.1], [5.97, 5.64, 42.76], [5.97, 6.75, 41.39], [1.45, 4.94, 41.04], [5.97, 3.05, 40.75], [5.97, 4.18, 39.43], [5.97, 6.59, 39.09], [1.45, 4.74, 38.75], [1.45, 5.83, 37.42], [5.96, 3.98, 37.12], [5.97, 6.39, 36.74], [1.45, 3.25, 35.45], [1.44, 5.6, 35.15], [5.97, 3.81, 34.83], [5.97, 4.87, 33.47], [1.4, 3.06, 33.07], [1.45, 5.43, 32.91], [2.95, 0.76, 43.25], [1.44, 7.58, 43.1], [1.45, 1.39, 42.76], [1.45, 2.5, 41.39], [2.95, 0.69, 41.04], [1.45, 7.31, 40.75], [1.45, 8.44, 39.43], [1.45, 2.33, 39.09], [2.95, 0.48, 38.75], [2.95, 1.58, 37.42], [1.44, 8.22, 37.09], [1.45, 2.15, 36.77], [2.95, 7.48, 35.4], [2.95, 1.39, 35.16], [1.44, 8.08, 34.79], [1.43, 0.74, 33.5], [2.96, 7.44, 33.08], [2.95, 1.18, 32.89]], "relaxed_positions_A": [[4.83, 4.19, 7.16], [4.83, 0.06, 7.15], [2.59, 6.37, 7.83], [6.02, 2.12, 8.19], [3.12, 8.46, 8.27], [3.12, 4.3, 8.27], [5.96, 6.38, 8.16], [2.73, 2.12, 8.42], [1.39, 8.32, 9.55], [1.39, 4.44, 9.56], [4.35, 4.57, 10.02], [4.35, 8.19, 10.02], [5.97, 2.12, 10.86], [2.93, 6.38, 11.33], [6.02, 4.25, 11.3], [6.02, 0.0, 11.3], [3.01, 2.12, 11.29], [0.15, 6.38, 11.67], [4.52, 3.94, 12.83], [4.52, 0.31, 12.83], [1.51, 0.31, 12.83], [1.51, 3.94, 12.83], [3.01, 6.38, 13.96], [0.0, 2.13, 14.33], [3.01, 0.0, 14.36], [3.01, 4.25, 14.36], [0.0, 6.38, 14.39], [3.01, 2.13, 14.77], [1.51, 8.2, 15.89], [1.51, 4.56, 15.89], [4.52, 4.56, 15.89], [4.52, 8.2, 15.89], [0.0, 2.13, 17.01], [3.01, 6.38, 17.39], [0.0, 4.25, 17.42], [0.0, 0.0, 17.42], [3.01, 2.13, 17.44], [0.0, 6.38, 17.82], [4.52, 3.94, 18.94], [4.52, 0.31, 18.94], [1.51, 0.31, 18.94], [1.51, 3.94, 18.94], [3.01, 6.38, 20.07], [0.0, 2.13, 20.44], [3.01, 0.0, 20.47], [3.01, 4.25, 20.47], [0.0, 6.38, 20.5], [3.01, 2.13, 20.88], [1.51, 8.2, 22.0], [1.51, 4.56, 22.0], [4.52, 4.56, 22.0], [4.52, 8.2, 22.0], [0.0, 2.13, 23.12], [3.01, 6.38, 23.5], [0.0, 4.25, 23.53], [0.0, 0.0, 23.53], [3.01, 2.13, 23.55], [0.0, 6.38, 23.93], [4.52, 3.94, 25.05], [4.52, 0.31, 25.05], [1.51, 0.31, 25.05], [1.51, 3.94, 25.05], [3.2, 6.38, 26.39], [0.02, 2.13, 26.47], [3.01, 0.0, 26.55], [3.01, 4.25, 26.56], [6.02, 6.38, 26.51], [2.94, 2.12, 26.92], [1.49, 8.11, 28.18], [1.46, 4.66, 28.18], [4.39, 4.37, 28.41], [4.4, 8.37, 28.39], [0.3, 2.13, 29.22], [3.01, 6.36, 29.42], [0.05, 4.2, 29.79], [0.05, 0.05, 29.76], [3.06, 2.09, 29.37], [1.45, 6.72, 32.14], [4.46, 6.72, 32.13], [2.94, 2.45, 32.12], [4.45, 4.97, 43.25], [2.94, 3.29, 43.1], [2.95, 5.6, 42.76], [2.95, 6.71, 41.4], [4.46, 4.91, 41.05], [2.95, 3.02, 40.75], [2.95, 4.15, 39.43], [2.95, 6.55, 39.09], [4.46, 4.7, 38.76], [4.46, 5.79, 37.42], [2.95, 3.96, 37.1], [2.95, 6.37, 36.75], [4.46, 3.23, 35.47], [4.47, 5.62, 35.14], [2.95, 3.79, 34.82], [2.95, 4.92, 33.51], [4.52, 3.1, 33.02], [4.47, 5.42, 32.91], [5.96, 0.72, 43.25], [4.45, 7.54, 43.1], [4.45, 1.35, 42.76], [4.46, 2.46, 41.4], [5.96, 0.65, 41.05], [4.46, 7.27, 40.75], [4.46, 8.4, 39.43], [4.46, 2.3, 39.09], [5.96, 0.44, 38.76], [5.96, 1.54, 37.42], [4.46, 8.21, 37.1], [4.46, 2.12, 36.78], [5.96, 7.47, 35.44], [5.96, 1.41, 35.15], [4.47, 8.07, 34.8], [4.46, 0.74, 33.53], [5.97, 7.6, 32.87], [5.96, 1.38, 32.9], [1.44, 4.97, 43.25], [5.96, 3.29, 43.1], [5.96, 5.6, 42.76], [5.97, 6.71, 41.4], [1.44, 4.91, 41.05], [5.97, 3.02, 40.75], [5.96, 4.15, 39.43], [5.96, 6.55, 39.09], [1.44, 4.7, 38.76], [1.44, 5.79, 37.42], [5.96, 3.97, 37.12], [5.96, 6.38, 36.77], [1.44, 3.23, 35.47], [1.43, 5.62, 35.15], [5.96, 3.8, 34.84], [5.97, 4.91, 33.52], [1.38, 3.1, 33.02], [1.44, 5.42, 32.92], [2.95, 0.72, 43.25], [1.44, 7.54, 43.1], [1.44, 1.35, 42.76], [1.44, 2.46, 41.4], [2.95, 0.65, 41.05], [1.44, 7.27, 40.75], [1.44, 8.4, 39.43], [1.44, 2.3, 39.09], [2.95, 0.44, 38.76], [2.95, 1.54, 37.42], [1.44, 8.21, 37.1], [1.44, 2.12, 36.78], [2.95, 7.48, 35.42], [2.95, 1.39, 35.16], [1.43, 8.07, 34.8], [1.43, 0.74, 33.52], [2.95, 7.44, 33.04], [2.94, 1.19, 32.91]], "largest_force_eV_per_A": 0.058}, "notes_on_the_results": {"warnings": ["BaPbO₃'s bare levels, and so the dipole, are those of its partly filled plane, and may be far from a real surface's. So may the line-up, where the crystals hardly bond.", "The Fermi level has reached r²SCAN's own conduction band, whose carriers hold it back, so the barriers are less sure. The edges are read just behind the relaxed atoms.", "A negative barrier's size isn't reliable, since the edges were corrected after the charge had settled, and the k-mesh misses the band's extremum. It means that there is little or no barrier, and that the other is about the gap.", "The joined cell has rearranged, moving an atom of O in BaPbO₃ by 3.7 Å, and another search could end elsewhere.", "The crystals have begun to react or mix, and the values include that. These atoms have lost at least half of their shortest bonds to their own crystal, and are bonded to the other: 3 O of BaPbO₃ (from Pb to B)."]}, "run_times": ["structure search with the learned potential PET-MAD and D3 (152 atoms): 341 s on 16 vCPUs (AMD EPYC).", "r²SCAN+rVV10 potentials and edges of a bulk crystal in our DFT code (10 atoms): 17 s on 16 vCPUs (AMD EPYC).", "HSE06 band edges of a bulk crystal in our DFT code (10 atoms): 14 s on 16 vCPUs (Intel Xeon).", "r²SCAN+rVV10 relaxation of a slab in our DFT code, 3 runs (72 to 152 atoms): 70 to 371 s each on 16 vCPUs (Intel Xeon).", "r²SCAN+rVV10 single point of a slab in our DFT code, 3 runs (72 to 152 atoms): 39 to 247 s each on 16 vCPUs (Intel Xeon)."]}